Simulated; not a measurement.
{"reaction": "CuI + SiHCl3 → Cu(SiCl3) + HI", "what": "Silylation in the gas: the SiCl3 of SiHCl3 takes the place of I on Cu, and that leaves with its H.", "about": "One reaction of two uncharged molecules in the gas. The first is a precursor for atomic layer or chemical vapour deposition, a fragment of one or the product of its earlier exchanges, and the other a co-reactant, etchant, by-product or radical that it may meet. Such reactions run where doses overlap, and are only analogues of those on a surface. The reaction was listed by rule, so the same pair may react faster in another way, and its molecules may never have been made. Each is taken as a monomer, though some, such as BH3 and many of Al's, dimerise. Formulas show which atoms are joined, and no multiple bonds.", "method": {"program": "PySCF 2.15.1, in Gaussian basis sets with density fitting. Elements beyond Kr have scalar-relativistic core potentials, and lighter ones no relativity.", "search": "The learned potential OrbMol-v2 searched each molecule's shapes, conformers and spins. It sought the path from random guesses with the bonds half made, and by drawing the free molecules together, and followed each saddle down on both sides. Isomers of one complex are taken to interconvert freely.", "structures": "The lowest few forms of each molecule and the lowest path's saddles were relaxed in ωB97X-D3(BJ), in def2-TZVP with def2-SVP on C and H. So were that path's intermediates, and the reactants' complex and the deepest one where the potential binds them by over 34 kJ/mol, in one whole spin. That functional also gave the harmonic vibrations (by finite differences), the dipoles, the Mayer bond orders and the Hirshfeld charges, whose free atoms are spherical, spin-restricted Hartree–Fock ones.", "energies": "Single points on those structures in def2-TZVPD, with no counterpoise correction. ωB97M-V is the main method, and each molecule has the spin that is lowest in it. Open shells are unrestricted, and so is a singlet saddle, pair's complex or molecule with a partly filled d shell, where ωB97X-D3(BJ) finds that lower. Those states were tested for stability only in that functional, from which the others start. The d⁰ molecules of Cr, Ru and Os were tested too, unless a doubt says otherwise, but are taken as open shells only where all four functionals prefer that by 8 kJ/mol or more, since exact exchange favours it. Other singlet molecules are restricted and untested. r²SCAN has no exact exchange, and usually puts barriers too low. Spin–orbit coupling is left out, but for the levels of free O, OH and halogen atoms, which are from separate first-order PBE0 runs in our DFT code.", "CCSD(T)": "On restricted Hartree–Fock orbitals with a frozen core, in def2-TZVPP, plus MP2's change on going to def2-QZVPP. It isn't extrapolated to a complete basis. Transition metals' outer s and p shells, and the d shells of Ga to Br and In to I, are correlated in these valence bases with no counterpoise correction, which overbinds their saddles and complexes (by up to 26 kJ/mol, or 39%, in a few tests in MP2).", "thermal_terms": "Ideal gases at 1 bar, of rigid rotors with unscaled harmonic vibrations, each in one conformer. The entropy of modes under about 100 cm⁻¹ is damped by Grimme's formula. All the methods share these terms.", "rates": "Transition-state theory from the free reactants over each saddle, with Eckart's tunnelling. That is in series with their meeting, as hard spheres 5 Å across, and with the products' parting, by detailed balance with such a meeting (or for a single product, with its falling apart at kT/h). They're forward rates, in the limit of high pressure, with any complex in a steady state. An error of 10 kJ/mol changes one eightfold at 300 °C. The shared entropies' error can be tenfold too, and isn't in the spread."}, "known_errors": ["Against measurements on small molecules, ωB97M-V missed three of our five marks. Its reaction enthalpies are off by 7 kJ/mol on average (8%) in 27 cases with no transition metal, which passed, and by 20 (24%) in 14 with one, which missed. Its 16 rates of abstraction are off threefold on average, which passed. Its 12 other rates are off twentyfold, and their changes between like cases by 106%, which missed. The worst are its only two of transition metals: Ti(NMe2)4 with NH3 is ten million times too slow, for no known reason, and Fe(CO)4 with H2, which changes spin, 20,000 times too fast. Its 20 activation energies are off by 7 kJ/mol (42%), which missed. In that order CCSD(T), which lacks that Ti case, is off by 6%, 16%, elevenfold, eightfold and 21%. Four more cases have no calculated rate. Nearly all the rates are of silanes and germanes, and none is of Mo, W, Ru, Rh or Ir, nor of an exchange between centres, a silylation, an addition to an oxo or a transfer of O.", "In 47 random cases with a rate, most of them small, a separate search from other random starts gave one over ten times higher in 1 (2%), by 300,000 times, and over ten times lower in 2.", "DFT refines only the potential's lowest saddle for a stage, unless that fails. "], "molecules": {"CuI": {"spin": "singlet", "reacting_bonds": ["Cu–I 2.37 Å, order 1.04"], "charges_e": ["Cu +0.36"], "dipole_D": 5.15, "symmetry_number": 1}, "SiHCl3": {"spin": "singlet", "reacting_bonds": ["H–Si 1.47 Å, order 0.94"], "dipole_D": 0.83, "symmetry_number": 3}, "Cu(SiCl3)": {"spin": "singlet", "reacting_bonds": ["Cu–Si 2.23 Å, order 1.04"], "charges_e": ["Cu +0.30"], "dipole_D": 5.52, "symmetry_number": 3}, "HI": {"spin": "singlet", "reacting_bonds": ["H–I 1.61 Å, order 0.99"], "dipole_D": 0.51, "symmetry_number": 1}}, "reaction_enthalpy_at_298_K_kJ_mol": {"ωB97M-V": 93.6, "PW6B95-D3(BJ)": 90.9, "PBE0-D3(BJ)": 87.6, "r²SCAN-D4": 81.2, "CCSD(T)": 95.5, "range": "14.3 kJ/mol, 16% of their mean size", "signs": "agree"}, "of_which_zero_point_kJ_mol": -9.0, "reaction_entropy_at_298_K_J_mol_K": -2.6, "ωB97M-V_reaction_free_energy_at_1_bar_kJ_mol": {"100 °C": 94.9, "200 °C": 95.5, "300 °C": 96.0, "400 °C": 96.6}, "paths": [{"whole_spin": "singlet", "tries": 240, "path": "The lowest found. A lower one may exist.", "stages": [{"saddle_between": "the reactants' complex and the products' complex, by descents in DFT", "imaginary_mode_cm-1": "839i", "enthalpy_over_the_free_reactants_at_298_K_kJ_mol": {"ωB97M-V": 87.0, "PW6B95-D3(BJ)": 73.7, "PBE0-D3(BJ)": 58.1, "r²SCAN-D4": 16.8, "CCSD(T)": 61.5, "range": "70.2 kJ/mol, 118% of their mean size", "signs": "agree"}, "of_which_zero_point_kJ_mol": -7.8, "entropy_at_298_K_J_mol_K": -133.4, "parting": ["Cu–I 2.42 Å, order 0.92", "H–Si 2.41 Å, order 0.13"], "forming": ["Cu–Si 2.27 Å, order 0.80", "H–I 2.23 Å, order 0.24"], "other_bonds_between_the_two": ["Cu–H 1.46 Å, order 0.59"], "charge_on_the_first_reactants_atoms_e": 0.19, "structure_Å": "Cu 0.00 0.00 0.00; I -0.36 0.65 -2.31; Cl 0.50 -0.71 3.35; Si 0.01 0.85 2.10; H -0.33 1.41 -0.22; Cl -1.79 1.58 2.73; Cl 1.41 2.32 2.42"}], "lowest_complexes_found": [{"what": "the reactants' complex", "enthalpy_over_the_free_reactants_at_298_K_kJ_mol": {"ωB97M-V": -65.8, "PW6B95-D3(BJ)": -67.4, "PBE0-D3(BJ)": -71.5, "r²SCAN-D4": -88.7, "range": "22.9 kJ/mol, 31% of their mean size", "signs": "agree"}, "entropy_at_298_K_J_mol_K": -131.6, "parting": ["Cu–I 2.37 Å, order 1.05", "H–Si 1.46 Å, order 0.95"], "forming": ["Cu–Si 2.96 Å, order 0.07", "H–I 4.29 Å, order 0.00"], "other_bonds_between_the_two": ["Cu–Cl 2.25 Å, order 0.46"], "charge_on_the_first_reactants_atoms_e": -0.18}]}], "rates": {"°C": [100, 200, 300, 400], "log10_rate_constant_cm3_per_molecule_and_s": {"ωB97M-V": [-25.7, -23.1, -21.3, -20.1], "PW6B95-D3(BJ)": [-23.9, -21.6, -20.1, -19.1], "PBE0-D3(BJ)": [-22.2, -20.0, -18.7, -17.9], "r²SCAN-D4": [-21.1, -18.7, -17.1, -16.0], "CCSD(T)": [-23.2, -20.6, -19.1, -18.2], "range": [4.6, 4.4, 4.2, 4.1]}, "ωB97M-V_log10_chance_per_collision": [-16.1, -13.5, -11.8, -10.6], "ωB97M-V_limited_at_300_°C_by": "a saddle", "ωB97M-V_tunnelling_factor_at_the_highest_saddle": [1.0, 1.0, 1.0, 1.0]}, "run_times": ["search over shapes, conformers and spins, with the learned potential OrbMol-v2, 4 runs (2 to 5 atoms): 7 to 16 s each on 4 vCPUs (AMD EPYC, Intel Xeon).", "ωB97X-D3(BJ) relaxations and vibrations, and single points in four functionals, in PySCF, 2 runs (2 to 5 atoms): 67 to 493 s each on 16 vCPUs (AMD EPYC, Intel Xeon).", "ωB97X-D3(BJ) relaxations and vibrations, and single points in four functionals, in PySCF (5 atoms): 83 s on 8 vCPUs (Intel Xeon).", "ωB97X-D3(BJ) relaxations and vibrations, and single points in four functionals, in PySCF (2 atoms): 11 s on 4 vCPUs (AMD EPYC).", "search for a reaction's path, with the learned potential OrbMol-v2, 2 runs (7 atoms): 155 to 250 s each on 16 vCPUs (AMD EPYC).", "ωB97X-D3(BJ) saddle search and vibrations, and single points in four functionals, in PySCF (7 atoms): 1,548 s on 8 vCPUs (AMD EPYC).", "ωB97X-D3(BJ) relaxation of a complex, its vibrations, and single points in four functionals, in PySCF (7 atoms): 579 s on 8 vCPUs (AMD EPYC).", "CCSD(T) in a triple-zeta basis, and MP2 in that and a quadruple-zeta one, in PySCF (7 atoms): 1,428 s on 16 vCPUs (AMD EPYC).", "CCSD(T) in a triple-zeta basis, and MP2 in that and a quadruple-zeta one, in PySCF, 3 runs (2 to 5 atoms): 5 to 143 s each on 4 vCPUs (AMD EPYC).", "CCSD(T) in a triple-zeta basis, and MP2 in that and a quadruple-zeta one, in PySCF (5 atoms): 452 s on 8 vCPUs (AMD EPYC)."]}